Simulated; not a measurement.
{"material": "Cmcm SnSe(010) on Fm-3m K₂Te(111)", "family": "junctions of semiconductors and insulators", "design": {"substrate": "K2Te", "film": "SnSe Cmcm", "fit": 1}, "method": "One abrupt interface between two stoichiometric slabs in vacuum, at 0 K, with the film strained to the substrate. Indices are on the axes of each space group's standard setting. Each crystal was relaxed beforehand in r²SCAN+rVV10 in VASP. The learned potential PET-MAD ranked its faces and endings, and with D3 chose the arrangement, and but for magnetic metals and some other magnets set the film's thinning and inner displacements and each slab's far face, which DFT holds as they are. r²SCAN+rVV10 in our DFT code (PAW, 480 eV, dipole correction) relaxed up to 6 Å on each side of the interface, and the same atoms of each slab alone, for up to three pairs of endings. The values are those of the pair with the highest work of separation less the cost of its two cuts, which is the potential's less what the bare slabs gain in DFT. Band edges are those of the unstrained bulk crystals in HSE06, plus any spin–orbit shift from r²SCAN in VASP, lined up by the atoms' potentials in each slab's middle, and followed to the interface along any field there.", "check_against_measurements": {"summary": "The valence offsets were compared with published measurements on 103 pairs, whatever face was measured, and the conduction offsets on 40, many of them derived from measured gaps. They were 0.91 and 0.93 eV off (root mean square). Half of the valence offsets were within 0.38 eV, but 19 missed by over 1 eV, and the worst by 3.9 eV. Sorted afterwards, those with a face that is said to be made neutral by a partly filled plane, or with a warning of a field, did no better than predicting no change, and those with a gap of over 6 eV were about 1.2 eV off. The work and the dipole are unchecked. About a fifth of the library was added after this comparison: most of its magnets, ordered alloys and semimetals, every crystal of over 24 atoms, and those with Pr, Nd or a noble gas.", "properties": {"valence offset": {"bar": "missed, with a mean error in a change of 0.92 eV, against a bar of 0.35 and 1.76 for predicting no change", "least_change_taken_as_resolved": "0.95 eV"}, "conduction offset": {"bar": "missed, with a mean error in a change of 0.70 eV, against a bar of 0.35 and 1.42 for predicting no change", "least_change_taken_as_resolved": "0.95 eV"}}}, "known_limit": "Our DFT code often warns that a k-mesh, which is shifted off Γ, lacks the crystal's symmetry. For 107 bulk crystals with that warning, the HSE06 gaps were within 0.1 eV of VASP's. Its effect on the slabs is untested.", "warnings": ["Nothing tests how far the two crystals would react in time, or whether this interface could be grown. Other faces, endings or oxygen contents can give very different values."], "substrate": {"formula": "K2Te", "space_group": "Fm-3m", "lattice_lengths_A": [8.131, 8.131, 8.131], "face": "(111)", "cells_in_the_ending": 1, "outer_planes_before_relaxing": "K, Te at 1.2 Å, K at 2.3 Å", "on_the_relaxed_bare_face": "each element's outermost atom lies at a depth of 0.0 Å for K and 1.1 Å for Te", "hse06_gap_eV": 2.78, "r2scan_rvv10_gap_without_spin_orbit_coupling_eV": 2.53, "spin_orbit_coupling_included": true, "bare_ionisation_energy_eV": 3.87, "bare_electron_affinity_eV": 1.09}, "film": {"formula": "SnSe", "space_group": "Cmcm", "lattice_lengths_A": [4.255, 11.738, 4.228], "face": "(010)", "cells_in_the_ending": 1, "outer_planes_before_relaxing": "SnSe, SnSe at 2.8 Å", "on_the_relaxed_bare_face": "each element's outermost atom lies at a depth of 0.0 Å for Sn and 0.4 Å for Se", "note": "The lattice lengths are the unstrained crystal's, and the bare levels the strained film's.", "hse06_gap_eV": 0.49, "r2scan_rvv10_gap_without_spin_orbit_coupling_eV": 0.32, "spin_orbit_coupling_included": true, "bare_ionisation_energy_eV": 4.34, "bare_electron_affinity_eV": 3.85}, "fit": "5 cells of SnSe(010) on 3 of K₂Te(111), with [101] along [10-1], in 85.9 Å² and 116 atoms; the film is strained by −0.4% and −4.2% in the plane and +1.3% along its normal", "values": {"valence_offset_eV": 0.79, "conduction_offset_eV": -1.51, "work_of_separation_J_per_m2": 0.32, "shortest_distance_across_A": 3.35, "interface_dipole_eV": 1.26, "alignment": "straddling (type I), with the lower conduction edge in SnSe and the higher valence edge in SnSe"}, "standard_errors": {}, "definitions": {"valence_offset_eV": "The film's valence edge less the substrate's.", "conduction_offset_eV": "The film's conduction edge less the substrate's.", "work_of_separation_J_per_m2": "The energy to part the interface into two relaxed slabs, with the film still strained.", "shortest_distance_across_A": "The shortest distance between an atom of the substrate and one of the film.", "interface_dipole_eV": "How far joining raises the film's levels against the substrate's, from where a common vacuum level puts them."}, "search": ["the learned potential PET-MAD, with D3's dispersion, relaxed 32 placings, and has a work of separation of 0.37 J/m² for this one", "K₂Te ends, before relaxing and in one cell of its face, in K, Te at 1.2 Å, K at 2.3 Å", "SnSe ends, before relaxing and in one cell of its face, in SnSe, SnSe at 2.8 Å"], "other_endings": [], "bonding": "shortest distance across 3.35 Å (Se–K, the film's atom first); contacts within 1.17 times their covalent radii and 0.7 Å of both atoms' shortest: Se–K 4.7 per nm² at 3.35–3.65 Å, Sn–K 7.0 per nm² at 3.38–3.94 Å", "structure": {"cell_A": [[5.75, 0.0, 0.0], [-2.875, 14.938, 0.0], [0.0, 0.0, 53.76]], "symbols": "K Te K K Te K K Te K K Te K K Te K K Te K K Te K K Te K K Te K K Te K K Te K K Te K Sn Se Se Sn Sn Se Se Sn Sn Se Se Sn Sn Se Se Sn Sn Se Se Sn Sn Se Se Sn Sn Se Se Sn Sn Se Se Sn Sn Se Se Sn Sn Se Se Sn Sn Se Se Sn Sn Se Se Sn Sn Se Se Sn Sn Se Se Sn Sn Se Se Sn Sn Se Se Sn Sn Se Se Sn Sn Se Se Sn Sn Se Se Sn Sn Se Se Sn", "substrate_atoms": 36, "positions_from_the_learned_potential_A": [[-0.0, 3.32, 6.96], [0.0, 0.0, 8.06], [2.88, 1.67, 9.28], [0.0, 0.0, 11.61], [2.87, 1.66, 12.79], [0.0, 3.32, 13.96], [2.87, 1.66, 16.31], [0.0, 3.32, 17.48], [0.0, 0.0, 18.65], [0.09, 3.33, 21.06], [-2.87, 14.93, 22.07], [2.94, 1.52, 23.16], [2.87, 8.3, 6.96], [2.87, 4.98, 8.06], [0.01, 6.65, 9.28], [2.87, 4.98, 11.61], [0.0, 6.64, 12.79], [2.87, 8.3, 13.96], [0.0, 6.64, 16.31], [2.87, 8.3, 17.48], [2.87, 4.98, 18.65], [2.84, 8.28, 21.03], [3.0, 4.96, 22.24], [0.1, 6.71, 23.2], [-0.0, 13.28, 6.96], [0.0, 9.96, 8.06], [2.88, 11.63, 9.28], [-0.0, 9.96, 11.61], [2.87, 11.62, 12.79], [0.0, 13.28, 13.96], [2.87, 11.62, 16.31], [0.0, 13.28, 17.48], [-0.0, 9.96, 18.65], [-0.02, 13.28, 20.98], [-0.1, 9.98, 22.12], [2.71, 11.65, 23.06], [0.05, 0.84, 46.8], [2.97, 1.03, 46.44], [0.08, 1.03, 44.08], [2.86, 0.82, 43.71], [-1.46, 14.27, 40.84], [1.51, 2.5, 40.49], [-1.37, 14.45, 38.1], [1.41, 2.32, 37.75], [-0.02, 0.82, 34.89], [2.95, 1.01, 34.54], [0.07, 1.01, 32.15], [2.85, 0.83, 31.8], [-1.51, 14.18, 28.88], [1.37, 14.4, 28.52], [-1.5, 14.45, 26.16], [1.17, 2.38, 25.92], [0.05, 6.82, 46.8], [2.97, 7.01, 46.44], [0.08, 7.0, 44.08], [2.86, 6.8, 43.71], [1.42, 5.3, 40.84], [1.51, 8.47, 40.49], [1.51, 5.49, 38.1], [1.41, 8.29, 37.75], [-0.02, 6.8, 34.89], [2.95, 6.98, 34.54], [0.07, 6.98, 32.15], [2.85, 6.8, 31.8], [1.26, 5.27, 28.93], [4.28, 5.41, 28.52], [1.4, 5.46, 26.18], [1.6, 8.41, 25.88], [2.93, 3.83, 46.8], [0.1, 4.02, 46.44], [2.96, 4.02, 44.08], [-0.02, 3.81, 43.71], [4.29, 2.32, 40.84], [4.39, 5.49, 40.49], [4.38, 2.5, 38.1], [4.29, 5.31, 37.75], [2.85, 3.81, 34.89], [0.07, 3.99, 34.54], [2.95, 3.99, 32.15], [-0.02, 3.81, 31.8], [4.11, 2.24, 28.95], [1.33, 2.46, 28.6], [4.19, 2.44, 26.15], [4.02, 5.21, 25.68], [0.05, 12.8, 46.8], [2.97, 12.98, 46.44], [0.08, 12.98, 44.08], [2.86, 12.77, 43.71], [1.42, 11.28, 40.84], [1.51, 14.45, 40.49], [1.51, 11.46, 38.1], [1.41, 14.27, 37.75], [-0.02, 12.77, 34.89], [2.95, 12.96, 34.54], [0.07, 12.96, 32.15], [2.85, 12.78, 31.8], [1.4, 11.24, 28.99], [-1.36, 11.4, 28.54], [1.56, 11.4, 26.2], [1.56, 14.28, 25.78], [2.93, 9.81, 46.8], [0.1, 10.0, 46.44], [2.96, 9.99, 44.08], [-0.02, 9.78, 43.71], [-1.46, 8.29, 40.84], [-1.36, 11.46, 40.49], [-1.37, 8.47, 38.1], [-1.46, 11.28, 37.75], [2.85, 9.78, 34.89], [0.07, 9.97, 34.54], [2.95, 9.97, 32.15], [-0.02, 9.79, 31.8], [-1.48, 8.15, 28.9], [1.52, 8.45, 28.57], [-1.29, 8.42, 26.14], [-1.13, 11.19, 25.82]], "relaxed_positions_A": [[-0.0, 3.32, 6.96], [0.0, 0.0, 8.06], [2.88, 1.67, 9.28], [0.0, 0.0, 11.61], [2.87, 1.66, 12.79], [0.0, 3.32, 13.96], [2.87, 1.66, 16.31], [0.0, 3.32, 17.48], [0.0, 0.0, 18.65], [0.07, 3.33, 21.04], [-2.85, 14.94, 22.11], [2.96, 1.55, 23.16], [2.87, 8.3, 6.96], [2.87, 4.98, 8.06], [0.01, 6.65, 9.28], [2.87, 4.98, 11.61], [0.0, 6.64, 12.79], [2.87, 8.3, 13.96], [0.0, 6.64, 16.31], [2.87, 8.3, 17.48], [2.87, 4.98, 18.65], [2.83, 8.28, 21.01], [2.96, 4.96, 22.24], [0.07, 6.69, 23.23], [-0.0, 13.28, 6.96], [0.0, 9.96, 8.06], [2.88, 11.63, 9.28], [0.0, 9.96, 11.61], [2.87, 11.62, 12.79], [0.0, 13.28, 13.96], [2.87, 11.62, 16.31], [0.0, 13.28, 17.48], [0.0, 9.96, 18.65], [-0.02, 13.28, 20.97], [-0.1, 9.97, 22.15], [2.71, 11.64, 23.06], [-0.09, 0.79, 46.76], [2.83, 0.98, 46.39], [-0.06, 0.97, 44.03], [2.72, 0.77, 43.67], [-1.6, 14.21, 40.79], [1.37, 2.44, 40.44], [-1.51, 14.39, 38.05], [1.27, 2.26, 37.7], [-0.16, 0.77, 34.85], [2.81, 0.95, 34.5], [-0.07, 0.95, 32.11], [2.71, 0.77, 31.76], [-1.47, 14.19, 28.87], [1.39, 14.4, 28.52], [-1.5, 14.48, 26.15], [1.16, 2.38, 25.91], [-0.09, 6.76, 46.76], [2.83, 6.95, 46.39], [-0.06, 6.95, 44.03], [2.72, 6.74, 43.67], [1.28, 5.25, 40.79], [1.37, 8.42, 40.44], [1.37, 5.43, 38.05], [1.27, 8.24, 37.7], [-0.16, 6.74, 34.85], [2.81, 6.93, 34.5], [-0.07, 6.93, 32.11], [2.71, 6.75, 31.76], [1.31, 5.27, 28.92], [4.27, 5.41, 28.54], [1.38, 5.48, 26.19], [1.61, 8.4, 25.87], [2.79, 3.78, 46.76], [-0.04, 3.97, 46.39], [2.82, 3.96, 44.03], [-0.16, 3.75, 43.67], [4.15, 2.26, 40.79], [4.25, 5.43, 40.44], [4.24, 2.44, 38.05], [4.15, 5.25, 37.7], [2.71, 3.75, 34.85], [-0.07, 3.94, 34.5], [2.81, 3.94, 32.11], [-0.16, 3.76, 31.76], [4.15, 2.23, 28.94], [1.32, 2.48, 28.6], [4.15, 2.43, 26.17], [4.01, 5.19, 25.71], [-0.09, 12.74, 46.76], [2.83, 12.93, 46.39], [-0.06, 12.92, 44.03], [2.72, 12.72, 43.67], [1.28, 11.22, 40.79], [1.37, 14.39, 40.44], [1.37, 11.41, 38.05], [1.27, 14.22, 37.7], [-0.16, 12.72, 34.85], [2.81, 12.9, 34.5], [-0.07, 12.9, 32.11], [2.71, 12.72, 31.76], [1.47, 11.23, 28.97], [-1.36, 11.41, 28.55], [1.56, 11.4, 26.21], [1.55, 14.27, 25.76], [2.79, 9.75, 46.76], [-0.04, 9.94, 46.39], [2.82, 9.94, 44.03], [-0.16, 9.73, 43.67], [-1.6, 8.24, 40.79], [-1.5, 11.41, 40.44], [-1.51, 8.42, 38.05], [-1.6, 11.23, 37.7], [2.71, 9.73, 34.85], [-0.07, 9.91, 34.5], [2.81, 9.91, 32.11], [-0.16, 9.73, 31.76], [-1.42, 8.16, 28.89], [1.53, 8.46, 28.58], [-1.28, 8.44, 26.14], [-1.13, 11.19, 25.82]], "largest_force_eV_per_A": 0.022}, "run_times": ["structure search with the learned potential PET-MAD and D3 (116 atoms): 90 s on 16 vCPUs (AMD EPYC).", "r²SCAN+rVV10 potentials and edges of a bulk crystal in our DFT code, 2 runs (3 to 4 atoms): 6 to 7 s each on 16 vCPUs (AMD EPYC).", "HSE06 band edges of a bulk crystal in our DFT code, 2 runs (3 to 4 atoms): 6 to 9 s each on 16 vCPUs (AMD EPYC).", "r²SCAN+rVV10 relaxation of a slab in our DFT code, 3 runs (36 to 116 atoms): 47 to 487 s each on 16 vCPUs (Intel Xeon).", "r²SCAN+rVV10 single point of a slab in our DFT code, 3 runs (36 to 116 atoms): 29 to 313 s each on 16 vCPUs (Intel Xeon)."]}